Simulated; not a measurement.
{"material": "Fd-3m Bi₂Sn₂O₇(110) on F-43m BeSe(110)", "family": "junctions of semiconductors and insulators", "design": {"substrate": "BeSe", "film": "Bi2Sn2O7", "fit": 1}, "method": "One abrupt interface between two stoichiometric slabs in vacuum, at 0 K, with the film strained to the substrate. The bulk runs that line the slabs up are on that build too, but HSE06's edges are from an earlier one, and keep the places that they have there against the middle of r²SCAN+rVV10's gap. Indices are on the axes of each space group's standard setting. Each crystal was relaxed beforehand in r²SCAN+rVV10 in VASP. The learned potential PET-MAD ranked its faces and endings, and with D3 chose the arrangement, and but for magnetic metals and some other magnets set the film's thinning and inner displacements and each slab's far face, which DFT at first holds as they are. On earlier builds of our DFT code (PAW, 480 eV, dipole correction), r²SCAN+rVV10 first relaxed up to 6 Å on each side of the interface, and the same atoms of each slab alone, for up to three pairs of endings. The reported pair is the one that then had the highest work of separation less the cost of its two cuts, which is the potential's less what the bare slabs gain in DFT. Our DFT code's own optimiser moved every atom of the film, in the joined cell and alone, and the substrate's outer layers in the joined cell. The bare substrate stayed as it was. Band edges are those of the unstrained bulk crystals in HSE06, plus any spin–orbit shift, lined up by the atoms' potentials in each slab's middle, and followed to the interface along any field there. The spin–orbit shifts of Bi₂Sn₂O₇ are HSE06's own, on that build. They're how far the whole zone's edges move, against the mean potential, when the coupling is turned on. The spin–orbit shifts of BeSe are from r²SCAN in VASP.", "check_against_measurements": {"summary": "The valence offsets were compared with published measurements on 103 pairs, whatever face was measured, and the conduction offsets on 40, many of them derived from measured gaps. They were 0.91 and 0.93 eV off (root mean square). Half of the valence offsets were within 0.38 eV, but 19 missed by over 1 eV, and the worst by 3.9 eV. Sorted afterwards, those with a face that is said to be made neutral by a partly filled plane, or with a warning of a field, did no better than predicting no change, and those with a gap of over 6 eV were about 1.2 eV off. The work and the dipole are unchecked. About a fifth of the library was added after this comparison: most of its magnets, ordered alloys and semimetals, every crystal of over 24 atoms, and those with Pr, Nd or a noble gas.", "properties": {"valence offset": {"bar": "missed, with a mean error in a change of 0.92 eV, against a bar of 0.35 and 1.76 for predicting no change", "least_change_taken_as_resolved": "0.95 eV"}, "conduction offset": {"bar": "missed, with a mean error in a change of 0.70 eV, against a bar of 0.35 and 1.42 for predicting no change", "least_change_taken_as_resolved": "0.95 eV"}}}, "known_limit": "Our DFT code often warns that a k-mesh, which is shifted off Γ, lacks the crystal's symmetry. For 107 bulk crystals with that warning, the HSE06 gaps were within 0.1 eV of VASP's. Its effect on the slabs is untested.", "warnings": ["Nothing tests how far the two crystals would react in time, or whether this interface could be grown. Other faces, endings or oxygen contents can give very different values."], "caution": "Some of these results are doubtful; see the notes after them.", "substrate": {"formula": "BeSe", "space_group": "F-43m", "lattice_lengths_A": [5.156, 5.156, 5.156], "face": "(110)", "cells_in_the_ending": 1, "outer_planes_before_relaxing": "BeSe, BeSe at 1.8 Å", "on_the_relaxed_bare_face": "each element's outermost atom lies at a depth of 0.0 Å for Se and 0.5 Å for Be", "hse06_gap_eV": 3.34, "r2scan_rvv10_gap_without_spin_orbit_coupling_eV": 3.06, "spin_orbit_coupling_included": true, "bare_ionisation_energy_eV": 6.38, "bare_electron_affinity_eV": 3.05}, "film": {"formula": "Bi2Sn2O7", "space_group": "Fd-3m", "lattice_lengths_A": [10.61, 10.61, 10.61], "face": "(110)", "cells_in_the_ending": 1, "outer_planes_before_relaxing": "O₂, BiSn at 0.3 Å, O₂ at 0.7 Å, Bi₂Sn₂O₆ at 2.2 Å (the cut goes through a plane of O₄, and leaves it partly filled, with O₂)", "on_the_relaxed_bare_face": "each element's outermost atom lies at a depth of 0.0 Å for O, 0.3 Å for Bi and 0.5 Å for Sn", "note": "The lattice lengths are the unstrained crystal's, and the bare levels the strained film's.", "hse06_gap_eV": 3.37, "r2scan_rvv10_gap_without_spin_orbit_coupling_eV": 3.09, "spin_orbit_coupling_included": true, "bare_ionisation_energy_eV": 7.13, "bare_electron_affinity_eV": 3.76}, "fit": "1 cell of Bi₂Sn₂O₇(110) on 4 of BeSe(110), with [1-10] along [1-10], in 75.2 Å² and 190 atoms; the film is strained by −2.8% and −2.8% in the plane, and started at +3.5% along its normal", "values": {"valence_offset_eV": -1.87, "conduction_offset_eV": -1.83, "work_of_separation_J_per_m2": 1.04, "shortest_distance_across_A": 1.54, "interface_dipole_eV": -1.12, "alignment": "staggered (type II), with the lower conduction edge in Bi₂Sn₂O₇ and the higher valence edge in BeSe"}, "standard_errors": {}, "definitions": {"valence_offset_eV": "The film's valence edge less the substrate's.", "conduction_offset_eV": "The film's conduction edge less the substrate's.", "work_of_separation_J_per_m2": "The energy to part the interface into two relaxed slabs, with the film still strained.", "shortest_distance_across_A": "The shortest distance between an atom of the substrate and one of the film.", "interface_dipole_eV": "How far joining raises the film's levels against the substrate's, from where a common vacuum level puts them."}, "search": ["the learned potential PET-MAD, with D3's dispersion, relaxed 32 placings, and has a work of separation of 1.06 J/m² for this one", "BeSe ends, before relaxing and in one cell of its face, in BeSe, BeSe at 1.8 Å", "Bi₂Sn₂O₇ ends, before relaxing and in one cell of its face, in O₂, BiSn at 0.3 Å, O₂ at 0.7 Å, Bi₂Sn₂O₆ at 2.2 Å (the cut goes through a plane of O₄, and leaves it partly filled, with O₂)"], "other_endings": [], "bonding": "shortest distance across 1.54 Å (O–Be, the film's atom first); contacts within 1.17 times their covalent radii and 0.7 Å of both atoms' shortest: O–Be 2.7 per nm² at 1.54–1.56 Å, Sn–Se 1.3 per nm² at 2.90 Å, Bi–Se 1.3 per nm² at 2.95 Å", "structure": {"cell_A": [[7.291, 0.0, 0.0], [0.0, 10.311, 0.0], [0.0, 0.0, 51.84]], "symbols": "Be Se Be Se Be Se Be Se Be Se Be Se Be Se Be Se Be Se Be Se Be Se Be Se Be Se Be Se Be Se Be Se Be Se Be Se Be Se Be Se Be Se Be Se Be Se Be Se Be Se Be Se Be Se Be Se Be Se Be Se Be Se Be Se Be Se Be Se Be Se Be Se Be Se Be Se Be Se Be Se O O Bi Sn O O Bi Bi Sn Sn O O O O O O O O O O Bi Bi Sn Sn O O O O Bi Bi Sn Sn O O O O O O O O O O Bi Bi Sn Sn O O O O Bi Bi Sn Sn O O O O O O O O O O Bi Bi Sn Sn O O O O Bi Bi Sn Sn O O O O O O O O O O Bi Bi Sn Sn O O O O Bi Bi Sn Sn O O O O O O O O Bi Sn O O", "substrate_atoms": 80, "positions_from_the_learned_potential_A": [[1.82, 2.21, 7.23], [0.0, 1.21, 6.68], [0.0, 0.01, 8.56], [1.82, 3.87, 8.62], [1.82, 2.57, 10.45], [0.0, 1.28, 10.43], [0.0, 0.0, 12.25], [1.82, 3.87, 12.25], [1.82, 2.58, 14.07], [0.0, 1.29, 14.07], [0.0, 0.0, 15.9], [1.82, 3.87, 15.9], [1.82, 2.58, 17.72], [0.0, 1.29, 17.72], [7.28, 10.3, 19.51], [1.82, 3.87, 19.53], [1.82, 2.61, 21.4], [7.28, 1.33, 21.3], [0.03, 10.01, 22.66], [1.85, 3.58, 23.3], [1.82, 7.36, 7.23], [0.0, 6.36, 6.68], [0.0, 5.17, 8.56], [1.82, 9.03, 8.62], [1.82, 7.73, 10.45], [0.0, 6.44, 10.43], [0.0, 5.16, 12.25], [1.82, 9.02, 12.25], [1.82, 7.73, 14.07], [0.0, 6.44, 14.07], [0.0, 5.16, 15.9], [1.82, 9.02, 15.9], [1.82, 7.73, 17.72], [0.0, 6.44, 17.72], [7.29, 5.17, 19.58], [1.82, 9.02, 19.52], [1.81, 7.65, 21.3], [0.01, 6.37, 21.43], [0.13, 4.93, 23.5], [1.83, 8.96, 23.14], [5.47, 2.21, 7.23], [3.65, 1.21, 6.68], [3.65, 0.01, 8.56], [5.47, 3.87, 8.62], [5.47, 2.57, 10.45], [3.65, 1.28, 10.43], [3.65, 0.0, 12.25], [5.47, 3.87, 12.25], [5.47, 2.58, 14.07], [3.65, 1.29, 14.07], [3.65, 0.0, 15.9], [5.47, 3.87, 15.9], [5.47, 2.58, 17.72], [3.65, 1.29, 17.72], [3.66, 10.29, 19.51], [5.47, 3.86, 19.56], [5.46, 2.66, 21.48], [3.65, 1.33, 21.29], [3.61, 10.01, 22.64], [5.45, 3.81, 23.35], [5.47, 7.36, 7.23], [3.65, 6.36, 6.68], [3.65, 5.17, 8.56], [5.47, 9.03, 8.62], [5.47, 7.73, 10.45], [3.65, 6.44, 10.43], [3.65, 5.16, 12.25], [5.47, 9.02, 12.25], [5.47, 7.73, 14.07], [3.65, 6.44, 14.07], [3.65, 5.16, 15.9], [5.47, 9.02, 15.9], [5.47, 7.73, 17.72], [3.65, 6.44, 17.72], [3.65, 5.15, 19.56], [5.47, 8.99, 19.53], [5.48, 7.63, 21.33], [3.63, 6.39, 21.38], [3.52, 5.05, 23.32], [5.47, 9.06, 23.12], [0.76, 5.41, 45.16], [3.77, 5.78, 44.99], [5.45, 7.18, 44.82], [2.1, 6.79, 44.57], [3.51, 8.28, 44.36], [0.65, 8.19, 44.38], [4.0, 4.01, 42.66], [0.3, 4.48, 43.33], [3.75, 9.45, 42.73], [0.28, 9.36, 42.79], [5.96, 6.12, 43.1], [2.09, 3.18, 42.79], [2.0, 0.08, 42.83], [5.65, 9.16, 43.32], [1.8, 6.0, 42.72], [5.28, 2.3, 42.82], [3.44, 8.09, 41.26], [4.16, 0.24, 41.1], [7.13, 0.35, 41.24], [0.43, 8.14, 41.17], [1.79, 1.85, 40.89], [5.61, 6.55, 40.74], [1.93, 6.77, 40.83], [5.59, 1.66, 40.91], [0.38, 5.57, 40.4], [7.1, 2.9, 40.44], [4.09, 3.0, 40.51], [3.45, 5.53, 40.45], [0.19, 9.29, 39.15], [3.83, 9.44, 39.16], [0.1, 4.23, 38.89], [3.74, 4.23, 38.9], [1.95, 0.42, 39.07], [5.59, 8.0, 39.07], [5.56, 5.07, 38.96], [1.93, 3.38, 38.97], [5.52, 0.85, 38.92], [1.9, 7.58, 38.92], [7.05, 2.99, 37.28], [0.49, 5.43, 37.27], [3.43, 5.5, 37.3], [4.09, 3.0, 37.28], [5.54, 7.0, 36.86], [1.91, 1.42, 36.88], [5.57, 1.63, 36.99], [1.93, 6.84, 36.98], [4.05, 0.37, 36.58], [3.48, 8.06, 36.55], [0.4, 8.1, 36.58], [7.1, 0.4, 36.56], [3.83, 4.13, 35.27], [0.19, 4.29, 35.28], [3.75, 9.39, 35.01], [0.1, 9.38, 35.01], [5.6, 5.58, 35.19], [1.95, 2.84, 35.18], [1.92, 10.23, 35.08], [5.57, 8.54, 35.09], [1.88, 6.0, 35.03], [5.54, 2.43, 35.03], [3.41, 8.14, 33.4], [4.14, 0.28, 33.39], [7.07, 0.35, 33.42], [0.45, 8.16, 33.4], [1.89, 1.84, 32.98], [5.56, 6.58, 32.99], [1.93, 6.78, 33.11], [5.57, 1.68, 33.09], [0.41, 5.52, 32.7], [7.12, 2.9, 32.67], [4.05, 2.94, 32.69], [3.46, 5.55, 32.67], [0.21, 9.27, 31.3], [3.87, 9.51, 31.41], [0.11, 4.22, 31.13], [3.73, 4.22, 31.16], [1.98, 0.4, 31.25], [5.59, 7.86, 31.15], [5.58, 5.08, 31.12], [1.91, 3.36, 31.18], [5.51, 0.87, 31.13], [1.82, 7.61, 31.16], [7.07, 3.05, 29.49], [0.49, 5.44, 29.48], [3.43, 5.62, 29.71], [4.03, 2.9, 29.69], [5.31, 6.65, 29.25], [2.1, 1.73, 29.12], [5.57, 1.72, 29.17], [1.91, 6.86, 29.22], [4.01, 0.44, 28.82], [3.52, 8.05, 28.85], [0.44, 8.2, 28.94], [7.07, 0.47, 28.78], [4.11, 3.76, 26.36], [0.36, 4.33, 27.49], [3.63, 9.41, 27.39], [0.17, 9.43, 27.4], [5.21, 5.56, 27.06], [2.22, 3.24, 27.51], [1.92, 0.11, 27.18], [5.53, 8.97, 26.97], [1.78, 6.09, 27.25], [5.49, 2.49, 27.25], [3.37, 8.18, 25.85], [0.36, 8.24, 25.83], [5.45, 7.16, 25.43], [1.83, 6.93, 25.37], [0.27, 5.83, 24.72], [3.41, 5.94, 24.56]], "relaxed_positions_A": [[1.82, 2.21, 7.23], [0.0, 1.21, 6.68], [0.0, 0.01, 8.56], [1.82, 3.87, 8.62], [1.82, 2.57, 10.45], [0.0, 1.28, 10.43], [0.0, 0.0, 12.25], [1.82, 3.87, 12.25], [1.82, 2.58, 14.07], [0.0, 1.29, 14.07], [0.0, 0.0, 15.9], [1.82, 3.87, 15.9], [1.82, 2.58, 17.72], [0.0, 1.29, 17.72], [7.29, 10.31, 19.51], [1.83, 3.86, 19.55], [1.84, 2.62, 21.42], [7.3, 1.33, 21.33], [0.03, 10.03, 22.71], [1.88, 3.63, 23.32], [1.82, 7.36, 7.23], [0.0, 6.36, 6.68], [0.0, 5.17, 8.56], [1.82, 9.03, 8.62], [1.82, 7.73, 10.45], [0.0, 6.44, 10.43], [0.0, 5.16, 12.25], [1.82, 9.02, 12.25], [1.82, 7.73, 14.07], [0.0, 6.44, 14.07], [0.0, 5.16, 15.9], [1.82, 9.02, 15.9], [1.82, 7.73, 17.72], [0.0, 6.44, 17.72], [7.3, 5.16, 19.58], [1.82, 9.02, 19.53], [1.82, 7.65, 21.28], [0.02, 6.38, 21.44], [0.15, 4.98, 23.5], [1.84, 8.95, 23.16], [5.47, 2.21, 7.23], [3.65, 1.21, 6.68], [3.65, 0.01, 8.56], [5.47, 3.87, 8.62], [5.47, 2.57, 10.45], [3.65, 1.28, 10.43], [3.65, 0.0, 12.25], [5.47, 3.87, 12.25], [5.47, 2.58, 14.07], [3.65, 1.29, 14.07], [3.65, 0.0, 15.9], [5.47, 3.87, 15.9], [5.47, 2.58, 17.72], [3.65, 1.29, 17.72], [3.66, 10.3, 19.51], [5.48, 3.86, 19.57], [5.48, 2.66, 21.49], [3.66, 1.32, 21.32], [3.63, 10.02, 22.68], [5.48, 3.84, 23.38], [5.47, 7.36, 7.23], [3.65, 6.36, 6.68], [3.65, 5.17, 8.56], [5.47, 9.03, 8.62], [5.47, 7.73, 10.45], [3.65, 6.44, 10.43], [3.65, 5.16, 12.25], [5.47, 9.02, 12.25], [5.47, 7.73, 14.07], [3.65, 6.44, 14.07], [3.65, 5.16, 15.9], [5.47, 9.02, 15.9], [5.47, 7.73, 17.72], [3.65, 6.44, 17.72], [3.65, 5.15, 19.55], [5.48, 9.0, 19.54], [5.49, 7.64, 21.31], [3.65, 6.4, 21.37], [3.55, 5.11, 23.3], [5.47, 9.05, 23.14], [0.64, 5.41, 45.06], [3.69, 5.71, 44.86], [5.38, 7.15, 44.78], [2.01, 6.77, 44.51], [3.43, 8.24, 44.35], [0.58, 8.18, 44.37], [3.86, 4.23, 42.62], [0.2, 4.5, 43.21], [3.73, 9.43, 42.75], [0.22, 9.36, 42.8], [5.86, 6.15, 43.02], [2.02, 3.16, 42.86], [1.98, 0.06, 42.86], [5.6, 9.14, 43.37], [1.72, 6.06, 42.62], [5.29, 2.65, 42.85], [3.43, 8.15, 41.24], [4.16, 0.36, 41.21], [7.09, 0.64, 41.61], [0.35, 8.23, 41.15], [1.71, 1.76, 41.13], [5.64, 6.67, 40.63], [1.88, 6.91, 40.74], [5.55, 1.83, 41.0], [0.37, 5.66, 40.3], [7.12, 2.97, 40.44], [4.05, 3.11, 40.52], [3.38, 5.66, 40.33], [0.23, 9.34, 38.67], [3.9, 9.69, 39.16], [0.09, 4.24, 38.87], [3.71, 4.28, 38.87], [2.0, 0.49, 39.04], [5.65, 8.05, 38.93], [5.55, 5.09, 38.9], [1.9, 3.42, 38.79], [5.48, 0.99, 39.0], [1.84, 7.72, 38.83], [7.0, 3.02, 37.27], [0.45, 5.48, 37.24], [3.45, 5.62, 37.32], [4.01, 2.96, 37.34], [5.31, 6.94, 36.86], [2.04, 1.76, 37.08], [5.54, 1.68, 36.98], [1.9, 6.84, 36.92], [4.02, 0.37, 36.66], [3.41, 8.07, 36.41], [0.45, 8.23, 36.64], [7.01, 0.36, 36.67], [3.83, 4.17, 34.81], [0.16, 4.35, 35.28], [3.72, 9.5, 34.99], [0.08, 9.47, 35.04], [5.62, 5.69, 35.0], [1.96, 2.96, 35.12], [1.89, 10.33, 34.99], [5.54, 8.63, 35.02], [1.77, 6.04, 34.99], [5.44, 2.45, 35.02], [3.33, 8.25, 33.38], [4.06, 0.39, 33.37], [7.07, 0.47, 33.51], [0.35, 8.12, 33.51], [1.69, 1.67, 33.11], [5.76, 6.91, 33.06], [1.89, 6.87, 33.07], [5.54, 1.71, 33.05], [0.34, 5.67, 32.56], [7.05, 3.0, 32.67], [4.1, 3.1, 32.81], [3.38, 5.55, 32.81], [-0.07, 9.57, 30.85], [3.58, 9.35, 31.35], [0.06, 4.26, 31.09], [3.69, 4.32, 31.22], [1.79, 0.47, 31.2], [5.43, 7.98, 31.01], [5.53, 5.14, 31.04], [1.88, 3.45, 31.15], [5.65, 0.94, 31.11], [1.94, 7.7, 31.14], [7.06, 3.08, 29.45], [0.45, 5.51, 29.44], [3.37, 5.66, 29.72], [4.03, 2.93, 29.82], [5.27, 6.61, 29.25], [2.13, 1.92, 29.2], [5.54, 1.8, 29.15], [1.88, 6.91, 29.19], [3.97, 0.51, 28.87], [3.46, 8.13, 28.84], [0.42, 8.25, 28.89], [6.98, 0.4, 28.89], [4.1, 3.77, 26.26], [0.39, 4.44, 27.4], [3.61, 9.52, 27.4], [0.15, 9.5, 27.34], [5.18, 5.51, 27.04], [2.26, 3.4, 27.56], [1.88, 0.18, 27.18], [5.51, 9.19, 26.89], [1.74, 6.18, 27.22], [5.43, 2.47, 27.24], [3.36, 8.23, 25.9], [0.34, 8.29, 25.81], [5.38, 7.19, 25.43], [1.82, 7.02, 25.32], [0.28, 5.85, 24.76], [3.44, 6.01, 24.57]], "largest_force_eV_per_A": 0.034}, "notes_on_the_results": {"warnings": ["In the slab of Bi₂Sn₂O₇, the elements' potentials have shifted from the bulk's by amounts that differ by 0.29 eV, and their mean places its edges.", "Bi₂Sn₂O₇'s bare levels, and so the dipole, are those of its partly filled plane, and may be far from a real surface's. So may the line-up, where the crystals hardly bond.", "The joined cell has rearranged, moving an atom of Bi in Bi₂Sn₂O₇ by 1.3 Å, and another search could end elsewhere.", "In the joined cell, through much of the slab of Bi₂Sn₂O₇, some distances between neighbours have changed by about 0.4 Å beyond any strain, so it may no longer have the structure that is named.", "The film is thin, and has vacuum above it, so one under an electrode could keep more polarisation. Where the cell is wide enough, it may have lost its field by splitting into columns that are polarised in opposite directions, in a pattern that depends on the cell and can differ between the joined cell and the film alone. The comparison with measurements had nearly rigid films, and doesn't test a freed one.", "The comparison with measurements had no search of the whole zone, and took every spin–orbit shift from r²SCAN, so it doesn't test how the edges of Bi₂Sn₂O₇ are found here."]}, "run_times": ["structure search with the learned potential PET-MAD and D3 (190 atoms): 936 s on 16 vCPUs (AMD EPYC).", "r²SCAN+rVV10 potentials and edges of a bulk crystal in our DFT code, 2 runs (2 to 22 atoms): 5 to 18 s each on 16 vCPUs (AMD EPYC, Intel Xeon).", "HSE06 band edges of a bulk crystal in our DFT code (2 atoms): 9 s on 16 vCPUs (AMD EPYC).", "HSE06 band edges of a bulk crystal in our DFT code (22 atoms): 12 s on 60 vCPUs (AMD EPYC).", "r²SCAN+rVV10 relaxation of a slab in our DFT code, 3 runs (80 to 190 atoms): 70 to 532 s each on 16 vCPUs (Intel Xeon).", "r²SCAN+rVV10 single point of a slab in our DFT code, 3 runs (80 to 190 atoms): 47 to 263 s each on 16 vCPUs (AMD EPYC, Intel Xeon).", "r²SCAN+rVV10 single point of a slab in our DFT code, 4 runs (110 to 190 atoms): 74 to 374 s each on 16 vCPUs (Intel Xeon).", "r²SCAN+rVV10 single point of a slab in our DFT code (80 atoms): 220 s on 8 vCPUs (Intel Xeon).", "potentials and band edges of a bulk crystal in our DFT code, in r²SCAN+rVV10, 2 runs (2 to 22 atoms): 7 to 10 s each on 16 vCPUs (AMD EPYC, Intel Xeon).", "r²SCAN+rVV10 relaxation of a slab in our DFT code, by its own optimiser, 2 runs (110 to 190 atoms): 181 to 294 s each on 32 vCPUs (Intel Xeon).", "HSE06 band edges of BeSe, at listed points and over the zone, in our DFT code (2 atoms): 7 s on 16 vCPUs (AMD EPYC).", "HSE06 band edges of Bi₂Sn₂O₇, at listed points and over the zone, in our DFT code (22 atoms): 24 s on 16 vCPUs (AMD EPYC).", "HSE06 band edges of Bi₂Sn₂O₇ over the zone, without and with spin–orbit coupling, each started from r²SCAN, in our DFT code (22 atoms): 488 s on 16 vCPUs (Intel Xeon)."]}